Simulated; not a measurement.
{"material": "P4/mmm TiAl(110) on P-3m1 CaZn₂As₂(10-11)", "family": "metals on semiconductors and insulators", "design": {"substrate": "CaZn2As2", "film": "TiAl", "fit": 1}, "method": "One abrupt interface between two stoichiometric slabs in vacuum, at 0 K, with the film strained to the substrate. Indices are on the axes of each space group's standard setting. Each crystal was relaxed beforehand in r²SCAN+rVV10 in VASP. The learned potential PET-MAD ranked its faces and endings, and with D3 chose the arrangement, and but for magnetic metals and some other magnets set the film's thinning and inner displacements and each slab's far face, which DFT holds as they are. r²SCAN+rVV10 in our DFT code (PAW, 480 eV, dipole correction) relaxed up to 6 Å on each side of the interface, and the same atoms of each slab alone, for up to three pairs of endings. The values are those of the pair with the highest work of separation less the cost of its two cuts, which is the potential's less what the bare slabs gain in DFT. Band edges are those of the unstrained bulk crystals in HSE06, plus any spin–orbit shift from r²SCAN in VASP, lined up by the atoms' potentials in each slab's middle, and followed to the interface along any field there.", "check_against_measurements": {"summary": "The barriers were compared with published measurements on 249 pairs, whatever face was measured and with a pair's two barriers related by its measured gap, and were 0.45 eV off for electrons and 0.53 for holes (root mean square), with the largest misses on wide gaps. Their differences between two substrates under one metal beat predicting none, though for electrons only narrowly without the gaps of over 5 eV, but those between two metals on one substrate didn't: they were 0.44 eV off against 0.38, though 70% of those measured at 0.2 eV or more had the right sign. The works were compared with those of 62 pairs, mostly from liquid drops on ceramics or glass and then raised by 28% (the median by which the solid metals' calculated surface energies exceed their liquids' measured surface tensions), and were 0.76 J/m² too high on average, most of all on nitrides, SiC and diamond, and their differences were worse than predicting none (1.04 against 0.54 J/m²). The dipole is unchecked. Where two metals' barriers were calculated to differ by 0.65 eV or more, the measured difference was typically a third of that, so a ranking of metals is the calculation's, and may not hold in real contacts. The 25 electron barriers that were calculated at 0.6 eV or less, with 1.5 eV or more for holes, were 0.5 eV too low on average. About a fifth of the library was added after this comparison: most of its magnets, ordered alloys and semimetals, every crystal of over 24 atoms, and those with Pr, Nd or a noble gas. Eleven electron barriers with those metals, seven of them Cr's, were then 0.77 eV off, or 0.43 without Cr on BN, which was 2.2 eV too low. Three more were stopped unfinished.", "properties": {"electron barrier": {"bar": "missed, with an error in a change of substrate of 0.63 eV, against a bar of 0.40 and 1.31 for predicting no change", "least_change_taken_as_resolved": "0.65 eV"}, "hole barrier": {"bar": "missed, with an error in a change of substrate of 0.80 eV, against a bar of 0.40 and 1.71 for predicting no change", "least_change_taken_as_resolved": "0.8 eV"}}, "failed": {"a barrier's change between two metals on one substrate": "an error of 0.44 eV, against a bar of 0.40 and 0.38 for predicting no change", "work of separation": "an error in a change of 1.04 J/m², against a bar of 0.45 and 0.54 for predicting no change"}}, "known_limit": "Against measurements of liquid metals on crystals with a gap, this method's works of separation did worse than predicting no change. They are those of ideal, clean faces, and can be many times the measured ones, above all on diamond, SiC and nitrides.", "warnings": ["Nothing tests how far the two crystals would react in time, or whether this interface could be grown. Other faces, endings or oxygen contents can give very different values."], "substrate": {"formula": "CaZn2As2", "space_group": "P-3m1", "lattice_lengths_A": [4.134, 4.134, 6.963], "face": "(10-11)", "cells_in_the_ending": 1, "outer_planes_before_relaxing": "Zn, CaAs at 0.8 Å, As at 1.2 Å, Zn at 1.9 Å", "on_the_relaxed_bare_face": "each element's outermost atom lies at a depth of 0.0 Å for Zn, 0.1 Å for As and 0.4 Å for Ca", "hse06_gap_eV": 1.21, "r2scan_rvv10_gap_without_spin_orbit_coupling_eV": 0.89, "spin_orbit_coupling_included": true, "bare_ionisation_energy_eV": 4.0, "bare_electron_affinity_eV": 2.79}, "film": {"formula": "TiAl", "space_group": "P4/mmm", "lattice_lengths_A": [2.806, 2.806, 4.061], "face": "(110)", "cells_in_the_ending": 1, "outer_planes_before_relaxing": "TiAl, TiAl at 2.0 Å", "on_the_relaxed_bare_face": "each element's outermost atom lies at a depth of 0.0 Å for Al and 0.0 Å for Ti", "note": "The lattice lengths are the unstrained crystal's, and the bare levels the strained film's.", "bare_work_function_eV": 4.19}, "fit": "4 cells of TiAl(110) on 2 of CaZn₂As₂(10-11), with [001] along [1-210], in 64.7 Å² and 118 atoms; the film is strained by +1.8% and −1.4% in the plane and −0.1% along its normal", "values": {"electron_barrier_eV": 0.58, "hole_barrier_eV": 0.63, "work_of_separation_J_per_m2": 1.43, "shortest_distance_across_A": 2.41, "interface_dipole_eV": 0.82}, "standard_errors": {}, "definitions": {"electron_barrier_eV": "The substrate's conduction edge less the Fermi level.", "hole_barrier_eV": "The Fermi level less the substrate's valence edge.", "work_of_separation_J_per_m2": "The energy to part the interface into two relaxed slabs, with the film still strained.", "shortest_distance_across_A": "The shortest distance between an atom of the substrate and one of the film.", "interface_dipole_eV": "How far joining raises the film's levels against the substrate's, from where a common vacuum level puts them."}, "search": ["the learned potential PET-MAD, with D3's dispersion, relaxed 32 placings, and has a work of separation of 1.67 J/m² for this one", "CaZn₂As₂ ends, before relaxing and in one cell of its face, in Zn, CaAs at 0.8 Å, As at 1.2 Å, Zn at 1.9 Å", "TiAl ends, before relaxing and in one cell of its face, in TiAl, TiAl at 2.0 Å", "TiAl's (110) is (100) on the fcc-like axes that are often used for it"], "other_endings": [], "bonding": "shortest distance across 2.41 Å (Al–Zn, the film's atom first); contacts within 1.17 times their covalent radii and 0.7 Å of both atoms' shortest: Al–Zn 4.6 per nm² at 2.41–2.79 Å, Ti–Zn 4.6 per nm² at 2.53–3.11 Å, Ti–As 9.3 per nm² at 2.67–3.25 Å, Al–Ca 1.5 per nm² at 3.02 Å, Ti–Ca 1.5 per nm² at 3.44 Å", "structure": {"cell_A": [[4.134, 0.0, 0.0], [0.0, 15.658, 0.0], [0.0, 0.0, 46.08]], "symbols": "Zn As Ca As Zn Zn As Ca As Zn Zn As Ca As Zn Zn As Ca As Zn Zn As Ca As Zn Zn As Ca As Zn Zn As Ca As Zn Zn As Ca As Zn Zn As Ca As Zn Zn As Ca As Zn Zn As Ca As Zn Zn As Ca As Zn Zn As Ca As Zn Zn As Ca As Zn Ti Al Ti Al Ti Al Ti Al Ti Al Ti Al Ti Al Ti Al Ti Al Ti Al Ti Al Ti Al Ti Al Ti Al Ti Al Ti Al Ti Al Ti Al Ti Al Ti Al Ti Al Ti Al Ti Al Ti Al", "substrate_atoms": 70, "positions_from_the_learned_potential_A": [[4.13, 2.44, 7.03], [2.06, 3.7, 7.15], [4.12, 5.82, 7.47], [4.12, 0.1, 7.59], [2.06, 1.23, 8.5], [2.07, 4.06, 9.65], [4.13, 5.31, 10.38], [2.06, 7.47, 10.62], [2.06, 1.79, 10.9], [0.0, 3.03, 11.57], [4.13, 5.73, 12.86], [2.07, 6.96, 13.57], [2.07, 1.28, 13.8], [4.13, 3.43, 14.04], [2.07, 4.66, 14.75], [2.07, 7.37, 16.04], [2.07, 0.77, 16.75], [0.0, 2.92, 16.99], [2.07, 5.07, 17.22], [0.0, 6.3, 17.93], [2.07, 1.18, 19.23], [0.0, 2.41, 19.93], [2.07, 4.56, 20.17], [4.13, 6.7, 20.41], [0.0, 0.11, 21.12], [4.13, 2.81, 22.41], [2.07, 3.98, 23.16], [4.13, 6.14, 23.32], [4.13, 0.54, 23.63], [2.07, 1.74, 24.42], [2.07, 4.52, 25.58], [0.01, 5.81, 26.29], [0.0, 0.01, 26.46], [2.07, 2.09, 27.08], [0.01, 3.75, 27.44], [2.06, 10.27, 7.03], [4.13, 11.53, 7.15], [2.06, 13.65, 7.47], [2.06, 7.93, 7.59], [4.13, 9.06, 8.5], [0.0, 11.89, 9.65], [2.06, 13.14, 10.38], [4.13, 15.3, 10.62], [4.13, 9.62, 10.9], [2.07, 10.85, 11.57], [2.07, 13.56, 12.86], [0.0, 14.79, 13.57], [0.0, 9.11, 13.8], [2.07, 11.26, 14.04], [0.0, 12.49, 14.75], [4.13, 15.2, 16.04], [0.0, 8.6, 16.75], [2.07, 10.75, 16.99], [4.13, 12.9, 17.22], [2.07, 14.13, 17.93], [4.13, 9.0, 19.23], [2.07, 10.24, 19.93], [-0.0, 12.38, 20.17], [2.07, 14.53, 20.41], [2.07, 7.94, 21.12], [2.07, 10.64, 22.41], [4.13, 11.9, 23.19], [2.07, 14.04, 23.43], [2.07, 8.28, 23.51], [0.0, 9.5, 24.1], [0.01, 12.35, 25.68], [2.07, 13.6, 26.75], [2.07, 7.86, 26.39], [0.01, 9.95, 26.51], [2.07, 11.05, 27.21], [0.0, 15.58, 39.05], [2.07, 1.88, 39.05], [0.0, 13.63, 37.09], [2.07, 15.59, 37.12], [0.01, 15.58, 35.12], [2.07, 13.63, 35.13], [0.01, 13.65, 33.17], [2.07, 15.59, 33.13], [0.0, 15.56, 31.1], [2.07, 13.64, 31.17], [0.0, 13.52, 29.09], [2.07, 15.53, 29.22], [0.0, 3.84, 39.05], [2.07, 5.8, 39.05], [0.0, 1.88, 37.09], [2.07, 3.84, 37.12], [0.01, 3.84, 35.12], [2.07, 1.88, 35.13], [0.01, 1.87, 33.13], [2.07, 3.83, 33.14], [0.01, 3.85, 31.17], [2.07, 1.88, 31.12], [0.0, 1.87, 29.14], [2.07, 3.94, 29.3], [0.0, 7.75, 39.05], [2.07, 9.71, 39.05], [0.0, 5.8, 37.09], [2.07, 7.76, 37.12], [0.01, 7.76, 35.12], [2.07, 5.8, 35.13], [0.01, 5.78, 33.19], [2.07, 7.74, 33.19], [0.01, 7.77, 31.26], [2.07, 5.82, 31.19], [0.0, 5.89, 29.12], [2.07, 7.79, 29.41], [0.0, 11.67, 39.05], [2.07, 13.63, 39.05], [0.0, 9.71, 37.09], [2.07, 11.67, 37.12], [0.01, 11.67, 35.12], [2.07, 9.71, 35.13], [0.01, 9.71, 33.22], [2.07, 11.69, 33.18], [0.0, 11.67, 31.27], [2.07, 9.69, 31.27], [0.0, 9.73, 29.15], [2.07, 11.61, 29.54]], "relaxed_positions_A": [[4.13, 2.44, 7.03], [2.06, 3.7, 7.15], [4.12, 5.82, 7.47], [4.12, 0.1, 7.59], [2.06, 1.23, 8.5], [2.07, 4.06, 9.65], [4.13, 5.31, 10.38], [2.06, 7.47, 10.62], [2.06, 1.79, 10.9], [0.0, 3.03, 11.57], [4.13, 5.73, 12.86], [2.07, 6.96, 13.57], [2.07, 1.28, 13.8], [4.13, 3.43, 14.04], [2.07, 4.66, 14.75], [2.07, 7.37, 16.04], [2.07, 0.77, 16.75], [0.0, 2.92, 16.99], [2.07, 5.07, 17.22], [0.0, 6.3, 17.93], [2.07, 1.18, 19.23], [0.0, 2.41, 19.93], [2.07, 4.56, 20.17], [4.13, 6.7, 20.41], [0.0, 0.11, 21.12], [4.13, 2.81, 22.41], [2.07, 3.98, 23.16], [4.13, 6.14, 23.34], [4.13, 0.52, 23.6], [2.07, 1.73, 24.41], [2.07, 4.52, 25.6], [0.0, 5.81, 26.29], [0.0, 0.03, 26.46], [2.07, 2.15, 27.03], [0.0, 3.76, 27.48], [2.06, 10.27, 7.03], [4.13, 11.53, 7.15], [2.06, 13.65, 7.47], [2.06, 7.93, 7.59], [4.13, 9.06, 8.5], [0.0, 11.89, 9.65], [2.06, 13.14, 10.38], [4.13, 15.3, 10.62], [4.13, 9.62, 10.9], [2.07, 10.85, 11.57], [2.07, 13.56, 12.86], [0.0, 14.79, 13.57], [0.0, 9.11, 13.8], [2.07, 11.26, 14.04], [0.0, 12.49, 14.75], [4.13, 15.2, 16.04], [0.0, 8.6, 16.75], [2.07, 10.75, 16.99], [4.13, 12.9, 17.22], [2.07, 14.13, 17.93], [4.13, 9.0, 19.23], [2.07, 10.24, 19.93], [0.0, 12.38, 20.17], [2.07, 14.53, 20.41], [2.07, 7.94, 21.12], [2.07, 10.64, 22.41], [4.13, 11.9, 23.15], [2.07, 14.03, 23.42], [2.07, 8.3, 23.52], [0.0, 9.52, 24.1], [0.0, 12.35, 25.66], [2.07, 13.59, 26.66], [2.07, 7.87, 26.42], [0.0, 9.96, 26.51], [2.07, 11.06, 27.24], [-0.0, 15.61, 39.11], [2.07, 1.91, 39.11], [0.0, 13.65, 37.15], [2.07, 15.61, 37.18], [0.0, 15.61, 35.19], [2.07, 13.65, 35.19], [0.0, 13.67, 33.25], [2.07, 15.62, 33.17], [0.0, 15.58, 31.16], [2.07, 13.67, 31.21], [0.0, 13.57, 29.16], [2.07, 15.57, 29.29], [-0.0, 3.86, 39.11], [2.07, 5.82, 39.11], [0.0, 1.91, 37.15], [2.07, 3.87, 37.18], [0.0, 3.87, 35.19], [2.07, 1.91, 35.19], [0.0, 1.9, 33.2], [2.07, 3.85, 33.19], [0.0, 3.88, 31.23], [2.07, 1.9, 31.16], [0.0, 1.9, 29.19], [2.07, 3.96, 29.35], [-0.0, 7.78, 39.11], [2.07, 9.74, 39.11], [0.0, 5.82, 37.15], [2.07, 7.78, 37.18], [0.0, 7.78, 35.19], [2.07, 5.82, 35.19], [0.0, 5.82, 33.25], [2.07, 7.77, 33.23], [0.0, 7.79, 31.3], [2.07, 5.84, 31.23], [0.0, 5.89, 29.18], [2.07, 7.81, 29.44], [-0.0, 11.69, 39.11], [2.07, 13.65, 39.11], [0.0, 9.74, 37.15], [2.07, 11.7, 37.18], [0.0, 11.69, 35.19], [2.07, 9.74, 35.19], [0.0, 9.73, 33.28], [2.07, 11.7, 33.23], [0.0, 11.7, 31.31], [2.07, 9.71, 31.3], [0.0, 9.77, 29.17], [2.07, 11.64, 29.58]], "largest_force_eV_per_A": 0.022}, "run_times": ["structure search with the learned potential PET-MAD and D3 (118 atoms): 187 s on 16 vCPUs (AMD EPYC).", "r²SCAN+rVV10 potentials and edges of a bulk crystal in our DFT code (5 atoms): 8 s on 16 vCPUs (Intel Xeon).", "HSE06 band edges of a bulk crystal in our DFT code (5 atoms): 12 s on 16 vCPUs (Intel Xeon).", "r²SCAN+rVV10 relaxation of a slab in our DFT code, 3 runs (48 to 118 atoms): 47 to 378 s each on 16 vCPUs (AMD EPYC).", "r²SCAN+rVV10 single point of a slab in our DFT code, 3 runs (48 to 118 atoms): 40 to 333 s each on 16 vCPUs (AMD EPYC, Intel Xeon)."]}